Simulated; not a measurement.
{"series": "Reactions with SiH3N(CH3)2 in the gas: exchange of ligands, by its Si–N(CH3)2, at a precursor's acac", "what_changes": "the precursor, which may be a fragment of one or the product of its earlier exchanges, and may never have been made", "about": "These values are gathered from the members' own records, and the series may have further members that aren't given here. A pair of members is compared in the methods that have both. The methods disagree on it if two put it in opposite orders, each by more than any stated margin, and it's otherwise too close to tell if one is within that margin. Signs are counted likewise. A percentage is null where the mean size is within the margin. Agreement between methods doesn't show that they're right.", "quantities": [{"quantity": "the reaction's enthalpy at 298 K, in kJ/mol", "methods_and_checks": ["Single points in def2-TZVPD in PySCF, on ωB97X-D3(BJ) structures (or in a few cases ωB97X-V's) that the learned potential OrbMol-v2 proposed, with harmonic thermal terms. Each is one reaction of free molecules in the gas, which was listed by rule, and the pair may react faster in another way. Against measurements on small molecules, ωB97M-V missed three of our five marks. Its reaction enthalpies are off by 7 kJ/mol on average (8%) in 27 cases with no transition metal, which passed, and by 20 (24%) in 14 with one, which missed. Its 16 rates of abstraction are off threefold on average, which passed. Its 12 other rates are off twentyfold, and their changes between like cases by 106%, which missed. The worst are its only two of transition metals: Ti(NMe2)4 with NH3 is ten million times too slow, for no known reason, and Fe(CO)4 with H2, which changes spin, 20,000 times too fast. Its 20 activation energies are off by 7 kJ/mol (42%), which missed. In that order CCSD(T), which lacks that Ti case, is off by 6%, 16%, elevenfold, eightfold and 21%. Four more cases have no calculated rate. Nearly all the rates are of silanes and germanes, and none is of Mo, W, Ru, Rh or Ir, nor of an exchange between centres, a silylation, an addition to an oxo or a transfer of O."], "members": [{"member": "Co(acac)2 + SiH3N(CH3)2 → Co(N(CH3)2)(acac) + SiH3OC(CH3)(CHC(CH3)(O)) (acac is acetylacetonate, C5H7O2) (Co(acac)2 as a quartet) (Co(N(CH3)2)(acac) as a quartet)", "note": "Its own record has doubts.", "ωB97M-V": 161.7, "PW6B95-D3(BJ)": 154.9, "PBE0-D3(BJ)": 157.2, "r²SCAN-D4": 148.8}, {"member": "Cu(P(CH3)3)(acac) + SiH3N(CH3)2 → Cu(N(CH3)2)(P(CH3)3) + SiH3OC(CH3)(CHC(CH3)(O)) (acac is acetylacetonate, C5H7O2)", "ωB97M-V": 119.8, "PW6B95-D3(BJ)": 118.2, "PBE0-D3(BJ)": 120.6, "r²SCAN-D4": 121.8}, {"member": "Cu(acac)2 + SiH3N(CH3)2 → Cu(N(CH3)2)(acac) + SiH3OC(CH3)(CHC(CH3)(O)) (acac is acetylacetonate, C5H7O2)", "ωB97M-V": 95.1, "PW6B95-D3(BJ)": 90.2, "PBE0-D3(BJ)": 93.1, "r²SCAN-D4": 86.7}, {"member": "Ir(acac)(CO)2 + SiH3N(CH3)2 → Ir(N(CH3)2)(CO)2 + SiH3OC(CH3)(CHC(CH3)(O)) (acac is acetylacetonate, C5H7O2)", "note": "Its own record has doubts.", "ωB97M-V": 133.0, "PW6B95-D3(BJ)": 123.3, "PBE0-D3(BJ)": 125.5, "r²SCAN-D4": 123.1}, {"member": "Ir(acac)(cod) + SiH3N(CH3)2 → Ir(N(CH3)2)(cod) + SiH3OC(CH3)(CHC(CH3)(O)) (acac is acetylacetonate, C5H7O2) (cod is 1,5-cyclooctadiene, C8H12)", "ωB97M-V": 171.6, "PW6B95-D3(BJ)": 162.9, "PBE0-D3(BJ)": 165.4, "r²SCAN-D4": 168.5}, {"member": "MoO2(acac)2 + SiH3N(CH3)2 → MoO2(N(CH3)2)(acac) + SiH3OC(CH3)(CHC(CH3)(O)) (acac is acetylacetonate, C5H7O2)", "ωB97M-V": 54.5, "PW6B95-D3(BJ)": 47.0, "PBE0-D3(BJ)": 46.4, "r²SCAN-D4": 52.4}, {"member": "Ni(acac)2 + SiH3N(CH3)2 → Ni(N(CH3)2)(acac) + SiH3OC(CH3)(CHC(CH3)(O)) (acac is acetylacetonate, C5H7O2) (Ni(acac)2 as a triplet) (Ni(N(CH3)2)(acac) as a triplet)", "note": "Its own record has doubts.", "ωB97M-V": 121.3, "PW6B95-D3(BJ)": 112.5, "PBE0-D3(BJ)": 117.0, "r²SCAN-D4": 105.4}, {"member": "Pt(acac)2 + SiH3N(CH3)2 → Pt(N(CH3)2)(acac) + SiH3OC(CH3)(CHC(CH3)(O)) (acac is acetylacetonate, C5H7O2)", "note": "Its own record has doubts.", "ωB97M-V": 149.8, "PBE0-D3(BJ)": 145.1, "r²SCAN-D4": 138.0}, {"member": "Rh(C2H4)2(acac) + SiH3N(CH3)2 → Rh(N(CH3)2)(C2H4)2 + SiH3OC(CH3)(CHC(CH3)(O)) (acac is acetylacetonate, C5H7O2)", "ωB97M-V": 159.1, "PW6B95-D3(BJ)": 150.0, "PBE0-D3(BJ)": 151.1, "r²SCAN-D4": 151.9}, {"member": "Rh(acac)(cod) + SiH3N(CH3)2 → Rh(N(CH3)2)(cod) + SiH3OC(CH3)(CHC(CH3)(O)) (acac is acetylacetonate, C5H7O2) (cod is 1,5-cyclooctadiene, C8H12)", "ωB97M-V": 165.5, "PW6B95-D3(BJ)": 156.4, "PBE0-D3(BJ)": 158.8, "r²SCAN-D4": 160.8}, {"member": "Ru(acac)2(CO)2 + SiH3N(CH3)2 → Ru(N(CH3)2)(acac)(CO)2 + SiH3OC(CH3)(CHC(CH3)(O)) (acac is acetylacetonate, C5H7O2)", "note": "Its own record has doubts.", "ωB97M-V": 145.4, "PW6B95-D3(BJ)": 127.9, "PBE0-D3(BJ)": 126.9, "r²SCAN-D4": 129.8}], "agreement": {"margin": 4.0, "all methods": {"on_each_member's_sign": {"agree": 11, "disagree": 0}, "on_each_pair's_order": {"agree": 50, "disagree": 0, "too_close_to_tell": 5}}, "PBE0-D3(BJ) against ωB97M-V": {"on_each_member's_sign": {"agree": 11, "disagree": 0}, "on_each_pair's_order": {"agree": 51, "disagree": 0, "too_close_to_tell": 4}, "mean_difference": -6.34, "mean_absolute_difference_as_percent_of_the_mean_size": 4.8, "mean_absolute_difference_in_changes_between_members_as_percent_of_their_mean_size": 12.9}, "r²SCAN-D4 against ωB97M-V": {"on_each_member's_sign": {"agree": 11, "disagree": 0}, "on_each_pair's_order": {"agree": 51, "disagree": 0, "too_close_to_tell": 4}, "mean_difference": -8.15, "mean_absolute_difference_as_percent_of_the_mean_size": 6.3, "mean_absolute_difference_in_changes_between_members_as_percent_of_their_mean_size": 17.5}, "PW6B95-D3(BJ) against ωB97M-V": {"on_each_member's_sign": {"agree": 10, "disagree": 0}, "on_each_pair's_order": {"agree": 42, "disagree": 0, "too_close_to_tell": 3}, "mean_difference": -8.37, "mean_absolute_difference_as_percent_of_the_mean_size": 6.3, "mean_absolute_difference_in_changes_between_members_as_percent_of_their_mean_size": 10.3}}}, {"quantity": "the enthalpy of the fastest path's highest saddle over the free reactants at 298 K, in kJ/mol", "methods_and_checks": ["Single points in def2-TZVPD in PySCF, on ωB97X-D3(BJ) structures (or in a few cases ωB97X-V's) that the learned potential OrbMol-v2 proposed, with harmonic thermal terms. Each is one reaction of free molecules in the gas, which was listed by rule, and the pair may react faster in another way. Against measurements on small molecules, ωB97M-V missed three of our five marks. Its reaction enthalpies are off by 7 kJ/mol on average (8%) in 27 cases with no transition metal, which passed, and by 20 (24%) in 14 with one, which missed. Its 16 rates of abstraction are off threefold on average, which passed. Its 12 other rates are off twentyfold, and their changes between like cases by 106%, which missed. The worst are its only two of transition metals: Ti(NMe2)4 with NH3 is ten million times too slow, for no known reason, and Fe(CO)4 with H2, which changes spin, 20,000 times too fast. Its 20 activation energies are off by 7 kJ/mol (42%), which missed. In that order CCSD(T), which lacks that Ti case, is off by 6%, 16%, elevenfold, eightfold and 21%. Four more cases have no calculated rate. Nearly all the rates are of silanes and germanes, and none is of Mo, W, Ru, Rh or Ir, nor of an exchange between centres, a silylation, an addition to an oxo or a transfer of O."], "members": [{"member": "Cu(P(CH3)3)(acac) + SiH3N(CH3)2 → Cu(N(CH3)2)(P(CH3)3) + SiH3OC(CH3)(CHC(CH3)(O)) (acac is acetylacetonate, C5H7O2)", "ωB97M-V": 18.4, "PW6B95-D3(BJ)": 19.8, "PBE0-D3(BJ)": 20.8, "r²SCAN-D4": 20.8}, {"member": "Cu(acac)2 + SiH3N(CH3)2 → Cu(N(CH3)2)(acac) + SiH3OC(CH3)(CHC(CH3)(O)) (acac is acetylacetonate, C5H7O2)", "ωB97M-V": 67.3, "PW6B95-D3(BJ)": 66.0, "PBE0-D3(BJ)": 72.8, "r²SCAN-D4": 62.0}, {"member": "Ir(acac)(CO)2 + SiH3N(CH3)2 → Ir(N(CH3)2)(CO)2 + SiH3OC(CH3)(CHC(CH3)(O)) (acac is acetylacetonate, C5H7O2)", "note": "Its own record has doubts.", "ωB97M-V": 75.5, "PW6B95-D3(BJ)": 74.4, "PBE0-D3(BJ)": 77.0, "r²SCAN-D4": 71.4}, {"member": "MoO2(acac)2 + SiH3N(CH3)2 → MoO2(N(CH3)2)(acac) + SiH3OC(CH3)(CHC(CH3)(O)) (acac is acetylacetonate, C5H7O2)", "ωB97M-V": 64.9, "PW6B95-D3(BJ)": 67.8, "PBE0-D3(BJ)": 78.1, "r²SCAN-D4": 69.3}, {"member": "Ni(acac)2 + SiH3N(CH3)2 → Ni(N(CH3)2)(acac) + SiH3OC(CH3)(CHC(CH3)(O)) (acac is acetylacetonate, C5H7O2) (Ni(acac)2 as a triplet) (Ni(N(CH3)2)(acac) as a triplet)", "note": "Its own record has doubts.", "ωB97M-V": 38.5, "PW6B95-D3(BJ)": 42.7, "PBE0-D3(BJ)": 47.0, "r²SCAN-D4": 45.5}, {"member": "Pt(acac)2 + SiH3N(CH3)2 → Pt(N(CH3)2)(acac) + SiH3OC(CH3)(CHC(CH3)(O)) (acac is acetylacetonate, C5H7O2)", "note": "Its own record has doubts.", "ωB97M-V": 138.0, "PBE0-D3(BJ)": 135.0, "r²SCAN-D4": 133.5}, {"member": "Rh(C2H4)2(acac) + SiH3N(CH3)2 → Rh(N(CH3)2)(C2H4)2 + SiH3OC(CH3)(CHC(CH3)(O)) (acac is acetylacetonate, C5H7O2)", "ωB97M-V": 48.1, "PW6B95-D3(BJ)": 50.6, "PBE0-D3(BJ)": 58.1, "r²SCAN-D4": 55.2}], "agreement": {"margin": 4.0, "all methods": {"on_each_member's_sign": {"agree": 7, "disagree": 0}, "on_each_pair's_order": {"agree": 19, "disagree": 0, "too_close_to_tell": 2}}, "PBE0-D3(BJ) against ωB97M-V": {"on_each_member's_sign": {"agree": 7, "disagree": 0}, "on_each_pair's_order": {"agree": 19, "disagree": 0, "too_close_to_tell": 2}, "mean_difference": 5.44, "mean_absolute_difference_as_percent_of_the_mean_size": 9.8, "mean_absolute_difference_in_changes_between_members_as_percent_of_their_mean_size": 15.9}, "r²SCAN-D4 against ωB97M-V": {"on_each_member's_sign": {"agree": 7, "disagree": 0}, "on_each_pair's_order": {"agree": 19, "disagree": 0, "too_close_to_tell": 2}, "mean_difference": 1.0, "mean_absolute_difference_as_percent_of_the_mean_size": 7.7, "mean_absolute_difference_in_changes_between_members_as_percent_of_their_mean_size": 15.2}, "PW6B95-D3(BJ) against ωB97M-V": {"on_each_member's_sign": {"agree": 6, "disagree": 0}, "on_each_pair's_order": {"agree": 14, "disagree": 0, "too_close_to_tell": 1}, "mean_difference": 1.43, "mean_absolute_difference_as_percent_of_the_mean_size": 4.3, "mean_absolute_difference_in_changes_between_members_as_percent_of_their_mean_size": 10.4}}}]}